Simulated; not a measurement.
{"title": "C dissolved in Pt, between its sites and at its vacancies", "series": ["C in elemental metals, at vacancies", "C in elemental metals, between the sites", "Light impurities in Pt, at vacancies", "Light impurities in Pt, between the sites"], "method": "Plane-wave PAW DFT in VASP 6.6.1, in a neutral periodic cell of the ideal crystal, of fixed size, with no spin–orbit coupling. The supercells have no spin, though PBEsol tested the guest's main structures for a moment. The learned potentials PET-OMat-S 1.0 and PET-MAD-S 1.6 proposed structures and shaped the optimiser's steps, and give none of the values. r²SCAN relaxed them with quicker settings: a coarse 2×2×2 k-mesh, a smearing of 0.2 eV, a cutoff of 400 eV, and softer PAW datasets, some with fewer semicore shells. Those also gave the guest's force constants, by central differences with the host held still. Its final energies are single points at 500 eV, with the recommended or harder datasets, on a 5×5×5 mesh in the coarse mesh's density (Harris's energy), extrapolated from a smearing of 0.1 eV to none. For those each structure was given any symmetry that it had within 0.1 Å, and stretched to those datasets' lattice, which was relaxed at 800 eV. r²SCAN+rVV10, PBEsol and RPBE gave single points at those structures on the coarse mesh, stretched to each one's own lattice (for r²SCAN+rVV10 only to first order, by the pressure), and take r²SCAN's correction for the mesh and its force constants. Each relaxed its own gases and elements.", "search": "Each potential relaxed the guest from starts all over the crystal and within 2.8 Å of each vacancy, and shook the lowest forms. r²SCAN screened the unlike low ones by single points, and relaxed the likeliest. A lower form can be missed, and the guest meets no other defect or guest. Twenty random cases were searched again, harder and from another seed but with the same potentials. They gave no lower interstitial, and one trap that was 0.04 eV lower. ", "definitions": "A solution energy is that of putting one guest atom in the crystal, in the lowest form found, and is positive where that costs energy. It's static unless it has the zero-point energies, of the guest and the gas alone. At a vacancy the guest may take the empty site or lie beside it, and the removed atom joins the host. A binding energy is that gained when an interstitial guest meets a vacancy that is already there. A solubility is the guests per host atom in equilibrium with 1 bar of each named gas, for an ideal gas and guests that don't meet. Above about −2 it only says how far the guest's activity must fall for the solution to be dilute, and any compound that the guest forms with the host would cap it. Values at a temperature count the guest's own harmonic vibrations and its equivalent places, but not the host's vibrations, expansion, melting or changes of phase, which can be worth a decade or two. A relaxation volume is the defect's swelling of the crystal at a fixed shape: the rise in the cell's pressure times its volume, over the bulk modulus for an even scaling of the perfect crystal. A free crystal's can differ much where the crystal is anisotropic or its atoms shift under pressure, and a small one even in sign. The strain energy is roughly what the even swelling would release, and hasn't been taken off.", "known_errors": "The main method was set against measurements of B, C, N or O in metals, few of which are the metals of chips: 4 heats of solution were off by 35% on average (0.32 eV, at worst 0.76, and 1 too high), and their changes between hosts by 29%, with the right sign in 3 of the 3 large ones; 3 heats of solution under −2 eV were off by 3% on average (0.18 eV, at worst 0.25, and 2 too high), and their changes between hosts by 15%, with the right sign in 2 of the 2 large ones; 3 solubilities were off by 1.6 decades on average (at worst 1.6, and 1 too high). That missed our marks for the heats of solution. Any other quantity here is unchecked. In tests, a still finer mesh moved solution and binding energies by up to 0.07 eV (6%) in eight cases, harder datasets at 600 eV by up to 0.04 eV (1%) in six, and a self-consistent density moved five solution energies by up to 0.03 eV (1%). Seventeen metals' vacancies were within 3% of a second program's. The fine mesh's own correction can be 0.6 eV (20 to 60%), so the other methods, which borrow it, aren't wholly independent. The cell's size wasn't tested. Relaxation volumes come from the coarse mesh, and were up to 12% off for five interstitials, and probably about 20% for copper's vacancy, though one doubtful test gave 50%.", "doubts": ["In tests with spin in another program, r²SCAN gave this crystal moments, alone or around a vacancy, which are probably an error of that functional. These runs leave them out."], "host": {"name": "Pt", "structure": "face-centred cubic", "space_group": "Fm-3m (225)", "r²SCAN lattice constants, Å": [3.944, 3.944, 3.944], "r²SCAN bulk modulus, under a uniform stretch with no relaxation, GPa": 271, "supercell": "108 sites, about 12 Å or more from their images"}, "forms": {"as an interstitial": {"solution energy, eV": {"from diamond": {"static": {"r²SCAN": 1.61, "r²SCAN+rVV10": 1.7, "PBEsol": 1.91, "RPBE": 1.51}}, "from CH₄, leaving H₂": {"static": {"r²SCAN": 2.95, "r²SCAN+rVV10": 2.92, "PBEsol": 3.2, "RPBE": 2.95}, "with zero-point energies": {"r²SCAN": 2.41, "r²SCAN+rVV10": 2.38, "PBEsol": 2.67, "RPBE": 2.43}}}, "agreement": "r²SCAN, r²SCAN+rVV10, PBEsol and RPBE put the static solution energy from diamond from 1.51 to 1.91 eV, a spread of 25% of r²SCAN's value.", "log₁₀ of the solubility in this form": {"under CH₄ and H₂": {"100 °C": {"r²SCAN": -29.3, "r²SCAN+rVV10": -28.9, "PBEsol": -32.8, "RPBE": -29.6}, "400 °C": {"r²SCAN": -13.9, "r²SCAN+rVV10": -13.6, "PBEsol": -15.8, "RPBE": -14.0}, "800 °C": {"r²SCAN": -6.5, "r²SCAN+rVV10": -6.3, "PBEsol": -7.7, "RPBE": -6.6}}}, "r²SCAN's lowest form": {"form": "The guest lies 1.71 Å from the nearest site, which is one of Pt.", "guest's nearest atoms' distances, Å": {"Pt": [1.91, 1.91, 1.91, 1.91]}, "guest's Bader charge, e": -0.21, "guest's Bader volume, Å³": 6.5, "quanta of the guest's vibrations, meV": [85, 85, 85], "relaxation volume, Å³": 12.1, "strain energy of the fixed cell, eV": 0.07, "atoms around the guest (x y z from it, Å)": "Pt -1.10 -1.10 1.10; Pt 1.10 -1.10 -1.10; Pt -1.10 1.10 -1.10; Pt 1.10 1.10 1.10; Pt -0.99 -2.97 -0.99; Pt 0.99 -2.97 0.99; Pt -2.97 -0.99 -0.99; Pt -0.99 -0.99 -2.97; Pt 0.99 -0.99 2.97; Pt 2.97 -0.99 0.99; Pt -2.97 0.99 0.99; Pt -0.99 0.99 2.97; Pt 0.99 0.99 -2.97; Pt 2.97 0.99 -0.99; Pt -0.99 2.97 0.99; Pt 0.99 2.97 -0.99"}}, "at a vacancy": {"lone vacancy's formation energy, eV": {"r²SCAN": 0.59, "r²SCAN+rVV10": 0.74, "PBEsol": 0.83, "RPBE": 0.54}, "solution energy, with the making of the vacancy, eV": {"from diamond": {"static": {"r²SCAN": 2.05, "r²SCAN+rVV10": 2.25, "PBEsol": 2.34, "RPBE": 1.83}}, "from CH₄, leaving H₂": {"static": {"r²SCAN": 3.39, "r²SCAN+rVV10": 3.47, "PBEsol": 3.63, "RPBE": 3.27}, "with zero-point energies": {"r²SCAN": 2.83, "r²SCAN+rVV10": 2.91, "PBEsol": 3.08, "RPBE": 2.73}}}, "binding energy, eV": {"static": {"r²SCAN": 0.15, "r²SCAN+rVV10": 0.19, "PBEsol": 0.4, "RPBE": 0.22}, "with zero-point energies": {"r²SCAN": 0.17, "r²SCAN+rVV10": 0.21, "PBEsol": 0.42, "RPBE": 0.24}}, "agreement": "r²SCAN, r²SCAN+rVV10, PBEsol and RPBE put the static binding energy from 0.15 to 0.40 eV, a spread of 167% of r²SCAN's value.", "log₁₀ of the vacancies per host atom that would trap half of the guests": {"100 °C": {"r²SCAN": -2.9, "r²SCAN+rVV10": -3.4, "PBEsol": -6.3, "RPBE": -3.8}, "400 °C": {"r²SCAN": -1.9, "r²SCAN+rVV10": -2.2, "PBEsol": -3.8, "RPBE": -2.4}, "800 °C": {"r²SCAN": -1.5, "r²SCAN+rVV10": -1.7, "PBEsol": -2.7, "RPBE": -1.8}}, "log₁₀ of the solubility in this form, with vacancies in equilibrium": {"under CH₄ and H₂": {"100 °C": {"r²SCAN": -34.4, "r²SCAN+rVV10": -35.4, "PBEsol": -37.8, "RPBE": -33.0}, "400 °C": {"r²SCAN": -16.4, "r²SCAN+rVV10": -16.9, "PBEsol": -18.3, "RPBE": -15.6}, "800 °C": {"r²SCAN": -7.8, "r²SCAN+rVV10": -8.1, "PBEsol": -9.0, "RPBE": -7.3}}}, "in r²SCAN": {"form": "The guest lies 1.86 Å from the nearest site, which is one of Pt. Site with no atom of its own within 0.7 Å: Pt (2.1 Å from the guest).", "guest's nearest atoms' distances, Å": {"Pt": [1.99, 2.01, 2.01, 2.01, 2.01]}, "guest's Bader charge, e": -0.28, "guest's Bader volume, Å³": 7.2, "quanta of the guest's vibrations, meV": [61, 73, 73], "relaxation volume, Å³": 2.7, "strain energy of the fixed cell, eV": 0.0, "atoms around the guest (x y z from it, Å)": "Pt 0.00 0.00 -1.99; Pt 2.00 0.00 0.19; Pt -2.00 0.00 0.19; Pt 0.00 2.00 0.19; Pt 0.00 -2.00 0.19; Pt 1.98 1.98 -1.86; Pt -1.98 1.98 -1.86; Pt 1.98 -1.98 -1.86; Pt -1.98 -1.98 -1.86; Pt 1.97 1.97 2.12; Pt -1.97 1.97 2.12; Pt 1.97 -1.97 2.12; Pt -1.97 -1.97 2.12"}}}, "run_times": ["a perfect crystal, relaxed in r²SCAN in VASP, 4 runs (1 to 2 atoms): 50 to 105 s each on 32 vCPUs (AMD EPYC).", "a perfect crystal, relaxed in PBEsol in VASP, 3 runs (1 to 2 atoms): 38 to 56 s each on 32 vCPUs (AMD EPYC).", "a perfect crystal, relaxed in RPBE in VASP, 3 runs (1 to 2 atoms): 35 to 72 s each on 32 vCPUs (AMD EPYC, Intel Xeon).", "a perfect crystal, relaxed in r²SCAN+rVV10 in VASP, 3 runs (1 to 2 atoms): 68 to 87 s each on 32 vCPUs (AMD EPYC).", "a reference gas, relaxed in r²SCAN in VASP, with its vibrations, 2 runs (2 to 5 atoms): 197 to 443 s each on 16 vCPUs (AMD EPYC).", "a reference gas, relaxed in PBEsol in VASP, with its vibrations, 2 runs (2 to 5 atoms): 195 to 223 s each on 16 vCPUs (AMD EPYC).", "a reference gas, relaxed in RPBE in VASP, with its vibrations, 2 runs (2 to 5 atoms): 90 to 269 s each on 16 vCPUs (AMD EPYC, Intel Xeon).", "a reference gas, relaxed in r²SCAN+rVV10 in VASP, with its vibrations, 2 runs (2 to 5 atoms): 550 to 2,214 s each on 16 vCPUs (AMD EPYC).", "single points in r²SCAN and r²SCAN+rVV10 in VASP, with Bader charges by critic2, and r²SCAN's levels on the fine mesh, 5 runs (107 to 109 atoms): 2,286 to 6,133 s each on 32 vCPUs (AMD EPYC, Intel Xeon).", "a PBEsol single point in VASP, on the coarse mesh, 5 runs (107 to 109 atoms): 715 to 1,024 s each on 16 vCPUs (AMD EPYC, Intel Xeon).", "a RPBE single point in VASP, on the coarse mesh, 5 runs (107 to 109 atoms): 695 to 1,226 s each on 16 vCPUs (AMD EPYC).", "a search for forms and paths with the learned potential PET-OMat-S 1.0, which only proposes structures (109 atoms): 316 s on 8 vCPUs (AMD EPYC).", "a search for forms and paths with the learned potential PET-MAD-S 1.6, which only proposes structures (109 atoms): 883 s on 8 vCPUs (AMD EPYC).", "the choice of the next runs, with any further paths from the learned potential PET-OMat-S 1.0, 3 runs: 2 s each on 4 vCPUs (AMD EPYC, Intel Xeon).", "a r²SCAN single point in VASP, to screen a proposed structure, 8 runs (107 to 109 atoms): 826 to 3,134 s each on 16 vCPUs (AMD EPYC, Intel Xeon).", "a r²SCAN relaxation in VASP, with the guest's force constants, 2 runs (108 to 109 atoms): 2,449 to 2,646 s each on 32 vCPUs (AMD EPYC, Intel Xeon).", "a r²SCAN search for a saddle in VASP, with the guest's force constants and a descent to its ends (109 atoms): 4,276 s on 32 vCPUs (Intel Xeon).", "PBEsol single points in VASP, with and without spin, 3 runs (108 to 109 atoms): 1,559 to 2,447 s each on 16 vCPUs (AMD EPYC).", "a search for single sites' forms with the learned potential PET-MAD-S 1.6, which only proposes structures (107 atoms): 310 s on 4 vCPUs (AMD EPYC).", "a search for single sites' forms with the learned potential PET-OMat-S 1.0, which only proposes structures (107 atoms): 157 s on 4 vCPUs (AMD EPYC).", "a r²SCAN relaxation in VASP (107 atoms): 834 s on 32 vCPUs (Intel Xeon).", "a search for the guest's forms at a vacancy with the learned potential PET-OMat-S 1.0, which only proposes structures (108 atoms): 163 s on 8 vCPUs (AMD EPYC).", "a search for the guest's forms at a vacancy with the learned potential PET-MAD-S 1.6, which only proposes structures (108 atoms): 377 s on 8 vCPUs (AMD EPYC)."]}